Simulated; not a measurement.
{"formula": "La3GaN", "space_group": "Imma", "property": "orbital make-up of the electronic states", "method": {"name": "r²SCAN+rVV10, with Löwdin's projections of the states", "program": "our DFT code", "known_error": "In our tests on 61 crystals, our DFT code and VASP agreed within 0.05 eV on a centre and 1 point on a share nine times in ten, but another choice of orbitals often changes a share by 10 to 60% of itself, and typically moves a centre by 0.1 eV, or by 0.3 for an early metal's d and 0.7 for a metal's p."}, "notes": ["Our DFT code projects the states on free atoms' orbitals, made orthogonal by Löwdin's method, and our own script averages over energy, so counts and shares are approximate.", "A shell's centre is the mean energy of the middle 80% of its filled states, over all its element's atoms, and its marks are the means around their 10% and 90% points. Its count includes its share of the bonds, so a formally empty shell has one too.", "What a shell has below the lowest energy that is counted, as in the 2s bands of N, O and F, is left out, so its count can be short.", "Energies are from the Fermi level, and states are counted down to −12 eV, or −17 for Ga 4s. A shell may have gaps between its marks, so its centre is a mean and needn't be a level. Weight in a distant band can pull a mark far out, and the centre too.", "Densities of states are of both spins, and are converged to about 5%, except beside narrow peaks and in dips. Those at the Fermi level are averaged over about 0.1 eV, so beside a steep edge they take in its tail.", "The rest of the states lies in shells that aren't named, such as most elements' outer s, or in no orbital, as between the atoms. Most metals' empty p shells aren't projected on, so their neighbours' counts and shares take in part of that weight.", "The d shell of La is wide enough to take in part of the neighbours' states, so its weight in the filled states and at the Fermi level can be too high.", "The f shell of La is empty in the free atom, so its count is mixed in from other states, and its weight in the filled states and at the Fermi level depends much on the projection."], "caution": "The crystal's structure or ground state is in some doubt; see the notes after the results.", "structure": {"cell": {"a": 7.146, "b": 10.076, "c": 7.124}, "sites": [["La", "4e", 0, 0.25, 0.0313], ["La", "8g", 0.25, 0.516, 0.25], ["Ga", "4e", 0, 0.25, 0.5019], ["N", "4a", 0, 0, 0]], "relaxed_in": "r²SCAN+rVV10", "starting_structure": "a guess, made by putting other elements into another crystal's structure, and relaxing or resizing it with learned potentials"}, "values": {"filled_shells": {"La 5d": {"electrons_per_atom": 1.9, "centre_eV": -1.73, "lower_mark_eV": -4.6, "upper_mark_eV": -0.3}, "La 4f": {"electrons_per_atom": 0.2, "centre_eV": -1.95, "lower_mark_eV": -3.9, "upper_mark_eV": -0.3}, "Ga 4s": {"electrons_per_atom": 1.3, "centre_eV": -5.59, "lower_mark_eV": -5.9, "upper_mark_eV": -5.1}, "Ga 4p": {"electrons_per_atom": 2.3, "centre_eV": -1.14, "lower_mark_eV": -1.9, "upper_mark_eV": -0.5}, "N 2p": {"electrons_per_atom": 3.9, "centre_eV": -3.11, "lower_mark_eV": -4.2, "upper_mark_eV": -2.1}}, "states_at_the_fermi_level_per_eV_per_atom": 0.47, "mean_states_per_eV_per_atom_in_ranges_from_the_fermi_level": {"−1.5 to 0 eV": 0.73, "−0.3 to 0 eV": 0.5, "0 to 0.3 eV": 0.46, "0 to 1.5 eV": 0.94}, "shares_at_the_fermi_level_percent": {"La 5d": 76, "Ga 4p": 11, "La 4f": 8, "N 2p": 2, "the rest": 4}, "states_at_the_fermi_level_per_eV_per_atom_of_its_element": {"La 5d": 0.6, "La 4f": 0.06, "Ga 4s": 0.003, "Ga 4p": 0.26, "N 2p": 0.036}}, "ground_state": {"method": "r²SCAN+rVV10", "program": "our DFT code", "energy_above_hull_meV_per_atom": 0, "magnetic_order": "none"}, "notes_on_the_results": {"notes": ["Within 1.5 eV of the Fermi level the density of states, per eV and atom and averaged over about 0.1 eV, is highest (1.59) at +1.40 eV. Within 1.5 eV of the Fermi level it is lowest (0.42) at +0.30 eV.", "The remaining notes are on the crystal's structure and ground state.", "The crystal's relaxation moved far from the starting structure.", "The crystal's relaxation began in space group Pnma with 20 atoms in the primitive cell, and ended within 0.03 Å of the higher symmetry of space group Imma.", "An estimate puts this formula's other structure higher. It rests on a stored DFT result in our DFT code's r²SCAN, shifted by a fit to the scale of our DFT code's r²SCAN+rVV10. Only the shift depends on a structure that a learned potential relaxed."]}, "run_times": {"this_property": ["Our DFT code, r²SCAN+rVV10 single point with density of states (10 atoms, 6×6×6 k-mesh, 12×12×12 k-mesh for the density of states): 66 s on 16 vCPUs (Intel Xeon)."]}}